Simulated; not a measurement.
{"title": "Ordered monolayers of R–COOH (R = butyl) on bare tetragonal W₂N(001), of the β-Mo₂N type, with an N-rich top layer", "method": "Plane-wave PAW DFT in VASP 6.6.1, at 0 K with no vibrations. rev-vdW-DF2 relaxed the structures, and r²SCAN+rVV10, optB88-vdW and BEEF-vdW are single points on those. The three vdW-DFs use VASP's recommended PAW datasets at 500 eV, and r²SCAN+rVV10 harder ones at 600 eV. The single points have real-space projectors, a dipole correction and on a metal a finer mesh of k-points than the relaxations. Smearing is Gaussian, of 0.15 eV on a metal and otherwise 0.03, and energies are extrapolated to none. At each density, rigid molecules with extended chains were packed from random starts, the learned potential PET-MAD-S with D3 relaxed and varied the best of those, and DFT relaxed the lowest few. The free molecule is the lowest of up to four conformers, with its chain extended. A second search on the potential began from the lowest arrangements of the heads and their protons that it had found with ethyl tails.", "known_errors": "This kind of calculation missed our marks against measured monolayers, each of which was compared at its measured density, or else at the one with the lowest energy per molecule. For 33 layers the change of work function was off by 0.5 to 0.6 eV (69 to 87%, by the functional), mostly too negative, which is about as poor as guessing one value. Only 8 of those were measured from a clean face, and there rev-vdW-DF2 was off by 0.4 eV (56%). The tilts of 22 were off by 23° (109%), mostly too large. The thicknesses of 13 were off by 18%, and the densities of 18 by 19%, both mostly too small. The energies are unchecked. A second, harder search of 55 random layers found a packing over 0.1 eV lower for 3 of them, by up to 0.3 eV (16%). It moved their changes of work function, which depend strongly on the packing, by about 0.14 eV (12%) on average, and by up to 1.6 eV. Finer k-points moved 16 layers' energies by at most 0.02 eV (0.3% on average). The layer is a perfect crystal with at most three molecules in its cell, on a flat face. So small a cell can space the heads unevenly, which overstates a layer's crowding. A real layer has disordered chains, domains and pinholes, and may rebuild the face, as thiolates do on Cu, Ag and Au by binding adatoms. The search started from the stated form of the head, with acidic protons free to move, so another form may be lower. No barrier to forming the layer, or to its falling apart, was calculated. The energies leave out the entropy that a gas loses on binding, and any solvent, so they don't by themselves say which density forms. ", "face": {"name": "bare tetragonal W₂N(001), of the β-Mo₂N type, with an N-rich top layer", "made": "The slab was cut from the bulk crystal, with 4 atomic layers. The lowest 2 are held at the bulk's places. A wide search with a learned potential then found this form, in which the second layer's N have moved up into the top one. In rev-vdW-DF2, in our DFT code and a larger cell, it's 2.9 eV per nm² lower than the relaxed cut. It keeps the lattice constants of r²SCAN+rVV10, and was relaxed again in each layer's own cell.", "caveat": "This ordered crystal is a model of the cubic phase, whose N atoms are disordered. In r²SCAN+rVV10 this slab can have weak magnetic moments, which may be an artefact of the functional. The values here are with no spin. A layer may bind the face as it was cut so much more strongly as to undo this form, which the search didn't try."}, "molecule": {"formula": "C₅H₁₀O₂", "smiles": "OC(=O)CCCC", "R": "butyl"}, "equation": "R–COOH → RCOO* + ½ H₂", "notation": "* marks what is on the face, and a negative energy is downhill from the clean face and the gas. A tilt is from the face's normal, and the thickness runs from the clean face's highest atom to each molecule's highest, both other than H, and is averaged over the cell's molecules. The change of work function is that of the vacuum level over the face, against that under the slab.", "layers": [{"molecules_per_nm²": 5.46, "area_per_molecule_Å²": 18.3, "molecules_in_the_cell": 1, "k_points": "10×10", "energy_of_the_equation_per_molecule_eV": {"rev-vdW-DF2": -2.84, "r²SCAN+rVV10": -3.13, "optB88-vdW": -3.06, "BEEF-vdW": -2.44}, "energy_per_area_in_rev-vdW-DF2_eV_per_nm²": -15.5, "change_of_work_function_eV": {"rev-vdW-DF2": -0.86, "r²SCAN+rVV10": -0.63, "optB88-vdW": -0.79, "BEEF-vdW": -0.7}, "work_function_of_the_clean_slab_eV": {"rev-vdW-DF2": 4.0, "r²SCAN+rVV10": 3.64, "optB88-vdW": 4.0, "BEEF-vdW": 3.95}, "tilt_of_each_tail_degrees": [29], "thickness_Å": 7.1, "gauche_bonds_within_the_cell's_tails": 0, "each_molecule's_bonds_to_the_face_Å": ["O–W 2.12, O–W 2.17"], "packings_relaxed_with_the_potential": 197, "DFT's_other_packings_above_it_eV_per_molecule": [0.0, 0.12]}, {"molecules_per_nm²": 3.64, "area_per_molecule_Å²": 27.5, "molecules_in_the_cell": 2, "k_points": "5×7", "energy_of_the_equation_per_molecule_eV": {"rev-vdW-DF2": -2.91, "r²SCAN+rVV10": -3.19, "optB88-vdW": -3.11, "BEEF-vdW": -2.51}, "energy_per_area_in_rev-vdW-DF2_eV_per_nm²": -10.6, "change_of_work_function_eV": {"rev-vdW-DF2": -0.98, "r²SCAN+rVV10": -0.84, "optB88-vdW": -0.93, "BEEF-vdW": -0.86}, "work_function_of_the_clean_slab_eV": {"rev-vdW-DF2": 4.01, "r²SCAN+rVV10": 3.65, "optB88-vdW": 4.02, "BEEF-vdW": 3.97}, "tilt_of_each_tail_degrees": [98, 46], "thickness_Å": 5.2, "gauche_bonds_within_the_cell's_tails": 0, "each_molecule's_bonds_to_the_face_Å": ["O–W 2.12, O–W 2.17", "O–W 2.14, O–W 2.15"], "packings_relaxed_with_the_potential": 235, "DFT's_other_packings_above_it_eV_per_molecule": [0.02, 0.03, 0.05]}], "between_the_densities": {"molecules_per_nm²_with_the_lowest_energy_per_molecule": {"rev-vdW-DF2": 3.64, "r²SCAN+rVV10": 3.64, "optB88-vdW": 3.64, "BEEF-vdW": 3.64}, "one_density_is_within_0.05_eV_of_the_lowest_in_every_method": true, "energy_of_each_added_molecule_eV": {"from 3.64 to 5.46 per nm²": {"rev-vdW-DF2": -2.7, "r²SCAN+rVV10": -3.0, "optB88-vdW": -3.0, "BEEF-vdW": -2.3}}, "note": "An added molecule's energy is a small difference between two layers, which magnifies their errors several times."}, "structure_of_one_layer": {"molecules_per_nm²": 5.46, "cell_Å": [[3.026, -3.026, 0.0], [3.026, 3.026, 0.0], [0.0, 0.0, 36.0]], "atoms_Å": ["W 3.03 -0.00 1.00 held", "N 1.51 -1.51 1.14 held", "W 0.00 0.00 1.29 held", "W 1.51 1.51 2.96 held", "N 3.03 0.00 3.10 held", "W 1.51 -1.51 3.25 held", "W -0.01 -0.02 5.11", "W 3.01 0.05 5.17", "W 4.67 1.52 7.05", "W 4.41 -1.50 7.04", "N -0.00 -0.12 7.18", "N 3.03 0.14 7.25", "O 1.88 -1.58 9.15", "C 3.01 -1.77 9.73", "O 4.16 -1.61 9.19", "C 2.91 -2.36 11.11", "C 4.06 -2.17 12.09", "C 3.82 -2.98 13.37", "C 4.89 -2.82 14.44", "H 2.79 -3.44 10.90", "H 1.95 -2.04 11.55", "H 5.01 -2.47 11.62", "H 4.16 -1.10 12.35", "H 2.83 -2.71 13.79", "H 3.73 -4.05 13.09", "H 4.68 -3.47 15.31", "H 5.89 -3.09 14.06", "H 4.94 -1.78 14.80"]}, "run_times": ["rev-vdW-DF2 relaxation of a molecule in VASP, with the learned potential PET-MAD-S choosing the steps, 2 runs (17 atoms): 191 to 204 s each on 32 vCPUs (AMD EPYC).", "single points of a molecule in VASP, in rev-vdW-DF2, optB88-vdW, BEEF-vdW (17 atoms): 233 s on 32 vCPUs (AMD EPYC).", "single points of a molecule in VASP, in r²SCAN+rVV10 (17 atoms): 247 s on 32 vCPUs (Intel Xeon).", "rev-vdW-DF2 relaxation of a molecule in VASP, with the learned potential PET-MAD-S choosing the steps (2 atoms): 160 s on 8 vCPUs (AMD EPYC).", "single points of a molecule in VASP, in rev-vdW-DF2, optB88-vdW, BEEF-vdW (2 atoms): 206 s on 8 vCPUs (AMD EPYC).", "single points of a molecule in VASP, in r²SCAN+rVV10 (2 atoms): 183 s on 8 vCPUs (AMD EPYC).", "search over packings with the learned potential PET-MAD-S and D3, 6 runs (22 to 28 atoms): 118 to 405 s each on 16 vCPUs (AMD EPYC, Intel Xeon).", "rev-vdW-DF2 relaxation in VASP, with the learned potential PET-MAD-S choosing the steps, 7 runs (12 to 36 atoms): 558 to 3,452 s each on 16 vCPUs (AMD EPYC, Intel Xeon).", "single points in VASP, in rev-vdW-DF2, optB88-vdW, BEEF-vdW, 3 runs (12 to 36 atoms): 748 to 2,963 s each on 16 vCPUs (AMD EPYC, Intel Xeon).", "single points in VASP, in r²SCAN+rVV10, 4 runs (12 to 68 atoms): 1,068 to 3,382 s each on 32 vCPUs (AMD EPYC).", "single points in VASP, in rev-vdW-DF2, with spin (28 atoms): 511 s on 16 vCPUs (AMD EPYC).", "search over packings with the learned potential PET-MAD-S and D3, 6 runs (56 to 68 atoms): 395 to 930 s each on 32 vCPUs (AMD EPYC, Intel Xeon).", "rev-vdW-DF2 relaxation in VASP, with the learned potential PET-MAD-S choosing the steps, 4 runs (68 atoms): 2,238 to 3,182 s each on 32 vCPUs (AMD EPYC, Intel Xeon).", "single points in VASP, in rev-vdW-DF2, optB88-vdW, BEEF-vdW (68 atoms): 1,765 s on 32 vCPUs (Intel Xeon).", "single points in VASP, in rev-vdW-DF2, with spin (68 atoms): 792 s on 32 vCPUs (Intel Xeon)."]}